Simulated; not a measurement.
{"formula": "CePd6Cd", "space_group": "P4/mmm", "property": "Bader charges", "method": {"name": "r²SCAN, with Bader's analysis of the density", "program": "our DFT code", "known_error": "In our tests on over 100 crystals, our DFT code's and VASP's mean charges of an element differed by 0.01 e in the median, and by about 0.3 e at most, in perchlorates, where our DFT code's match a calculation with all the electrons."}, "notes": ["A Bader charge is not an oxidation state: in a salt it's usually smaller, and in an alloy it also counts how the atoms share the space.", "Our own script averages the atoms' charges, and gives any maximum of the density on a bond between two like atoms of a non-metal or metalloid to those atoms.", "Electrons between the atoms, as in an electride, count as an atom's unless the density has a maximum there.", "The remaining notes are on the crystal's structure and ground state.", "r²SCAN leaves the 4f electron of trivalent Ce at the Fermi level, which can make an insulator a metal. A partly filled 4f shell has several states in r²SCAN, and a calculation can end in one that is up to 0.1 eV per atom above the lowest."], "caution": "The crystal's structure or ground state is in some doubt; see the notes after the results.", "structure": {"cell": {"a": 5.719, "c": 4.08}, "sites": [["Ce", "1a", 0, 0, 0], ["Pd", "2f", 0, 0.5, 0], ["Pd", "4k", 0.2521, 0.2521, 0.5], ["Cd", "1c", 0.5, 0.5, 0]], "relaxed_in": "r²SCAN", "starting_structure": "a guess, made by putting other elements into another crystal's structure, and relaxing or resizing it with learned potentials"}, "values": {"mean_charges_e": {"Ce": 1.49, "Pd": -0.34, "Cd": 0.52}, "mean_basin_volumes_Å3": {"Ce": 16.5, "Pd": 17.0, "Cd": 15.1}}, "ground_state": {"method": "r²SCAN", "program": "our DFT code", "energy_above_hull_meV_per_atom": 0, "magnetic_order": "none"}, "notes_on_the_results": {"notes": ["The remaining notes are on the crystal's structure and ground state.", "Learned potentials relaxed some other structures of this formula and put them higher, and DFT didn't calculate them, so one may still be lower."]}, "run_times": {"this_property": ["Our DFT code, r²SCAN single point with Bader charges (8 atoms, 648 k-points): 86 s on 4 vCPUs (Intel Xeon)."]}}